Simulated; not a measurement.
{"title": "Electromigration barriers: the Ir vacancy in IrSi", "crystal": {"formula": "IrSi", "structure": "MnP type", "space group": "Pnma (62)", "r²SCAN conventional cell's edges in Å, and its angles": [5.542, 3.253, 6.27, 90.0, 90.0, 90.0]}, "method": "Plane-wave PAW DFT in our DFT code, in a periodic cell of 96 sites, at the perfect crystal's lattice at 0 K, with no spin–orbit coupling or zero-point energy. The learned potential PET-MAD proposed the starting structures, and gives none of the values. Structures and vibrations are r²SCAN's, without spin, with 0.25 eV of Gaussian smearing and k-points about 0.21 Å⁻¹ apart. Energies are single points on an interpolated mesh that is three times as fine, extrapolated from 0.15 eV of smearing to none, each with a search for lower electronic and magnetic states at 0.32 Å⁻¹. PBEsol and RPBE take those structures, scaled to their own volumes of the crystal. The smooth cutoff's middle is 570 eV in r²SCAN and 360 eV in the others. Each energy is corrected to zero pressure, by r²SCAN's stress and bulk modulus.", "lab_check": "This method missed its lab check. The main method differed from the measured values of 12 energies of vacancies' formation and migration by 12% on average; 5 elements' activation energies of self-diffusion by 3% on average; 5 elements' diffusion coefficients at high temperatures by a factor of 6.9 on average (all too low); 7 tracers' activation energies in compounds by 27% on average (5 too high); and 4 tracers' diffusion coefficients in compounds by a factor of 110 on average (all too low). Those are in Al, Co, Cu, Mo, MoSi2, Ni2Si, Ni3Al, NiAl, TiAl and W, and we found no firm value for Ru, Rh or Ir. Only the compounds' tracers were outside our limits. Compounds were taken as exactly stoichiometric, though a slight excess of one element can move their energies by more than these misses.", "our_tests": "In r²SCAN, in five or six crystals of high symmetry, cells of over twice the size moved 24 single defects' formation energies by 2% on average (0.13 eV at most), and 10 vacancies' barriers by 2% (0.08 eV). One of those cells' 9 searches for an interstitial missed its lowest form, by 0.2 eV. Denser k-points moved such energies by under 1% on average, and prefactors by up to threefold. A second search, on another potential, repeated 20 of 20 defects' barriers, and VASP's single points differed on 13 by under 1% on average (0.04 eV at most). A search can still miss a lower form or route. ", "about": "As this defect travels it carries 1 Ir atom the other way. A migration barrier is the highest saddle of the lowest route found on which the defect advances without end, over the lowest form that has the same atoms, which needn't lie on that route. How much it carries depends on its number too, so the activation energy adds its formation energy, with atoms taken from or given to the bulk. That is an effective energy at 300 °C, with the chemical potentials that the bulk's single defects set at the exact composition. Rates are from classical harmonic transition-state theory, with the forms in equilibrium with each other, and are poor for barriers under about 0.15 eV. All methods use r²SCAN's vibrations of all the free atoms, in which any mode under 0.7 THz counts as that, but for a saddle's unstable one. Diffusion is that of a walk on the listed hops. A hop with no prefactor of its own takes that of r²SCAN's limiting one, and a form with no vibrations of its own takes the entropy of r²SCAN's lowest. The walk's count of parallel paths can be threefold off. The temperatures stand for a working chip, an accelerated test and the hottest step in making its wiring, at zero pressure. The current's force isn't calculated here. Lengths are in Å, volumes in Å³, charges in e and moments in μB. Bader charges are rough, and are left out where the program found their basins unstable.", "search": {"about": "The potential tried hops of near atoms of either element into an empty site, and of two in a chain where one alone fell back. The defect had to stay within about 5 Å across, with at most three further misplaced atoms or empty sites. It sought no saddle over 7 eV. r²SCAN screened the likely hops by single points, and refined the lowest routes by climbing-image elastic bands.", "on the potential": {"forms": 108, "elastic bands": 442}, "in r²SCAN": {"single points": 37, "relaxations": 4, "elastic bands": 4}}, "supercell": [[0.0, -9.7603, 6.2696], [0.0, 9.7603, 6.2696], [-11.0834, 0.0, -6.2696]], "perfect crystal, in r²SCAN": {"Si": {"mean Bader charge": 1.32, "mean Bader volume": 8.9}, "Ir": {"mean Bader charge": -1.32, "mean Bader volume": 19.3}}, "forms, with energies over each method's lowest": [{"form": 1, "energy, eV": {"r²SCAN": 0.0, "PBEsol": 0.0, "RPBE": 0.0}, "in r²SCAN": {"parts": [{"part": "Ir vacancy", "neighbours": {"Si": "1 at 2.29, 2 at 2.38, 2 at 2.47, 1 at 2.57", "Ir": "1 at 2.71, 1 at 2.75"}, "neighbours in the perfect cell": {"Si": "2 at 2.40, 2 at 2.45, 2 at 2.56", "Ir": "2 at 2.83"}, "neighbours' mean Bader charges": {"Si": 1.32, "Ir": -1.57}}], "structure": {"elements, in order": "Si48Ir47", "positions": [[-4.5266, -2.4705, 3.5244], [-0.9942, -0.7992, 2.7262], [-1.7572, -2.4421, 5.8648], [-3.7747, -0.8057, 0.3919], [-4.5538, 7.3496, 3.5108], [-1.0065, -0.8232, 9.0149], [-1.7645, 7.3211, 5.8682], [-3.7636, -0.8349, 6.6659], [-4.5302, 0.8135, 3.567], [-0.994, 2.4248, 2.724], [-1.7869, 0.8128, 5.876], [-3.7733, 2.432, 0.3922], [-4.5612, -8.947, 3.513], [-1.006, 2.4496, 9.0131], [-1.7495, 0.8129, -0.407], [-3.7626, 2.461, 6.6668], [-4.5253, 4.0963, 3.5243], [-1.0014, -4.0638, 9.0128], [-1.7573, 4.0688, 5.864], [-3.7801, -4.072, 6.6627], [-4.553, -5.7237, 3.5097], [-1.0016, -4.0683, 2.7438], [-1.7643, -5.6945, 5.8675], [-3.7805, 5.6991, 6.6625], [-10.0839, 4.0244, -2.7302], [-6.5459, -4.0689, 2.7335], [-7.2964, 4.0358, -0.387], [-9.312, -4.0416, 0.4044], [-10.0706, -2.4606, 3.5423], [-6.5431, -0.8135, 2.7665], [-7.3209, -2.4745, 5.8706], [-9.3379, -0.7817, 0.3969], [-9.9658, 0.8129, -2.8458], [-6.6194, -7.3432, 2.6852], [-7.3021, 0.8141, -0.3726], [-9.3482, -7.322, 0.4534], [-10.1001, 0.8128, 3.559], [-6.5438, 2.4406, 2.7677], [-7.1739, 0.8129, 5.8067], [-9.3391, 2.4086, 0.3974], [-10.0714, 4.087, 3.543], [-6.5458, 5.6947, 2.7342], [-7.3216, -5.6607, -0.398], [-9.3123, 5.6679, 0.4038], [-10.0822, -2.3982, -2.7297], [-6.6201, 8.9691, 2.6853], [-7.2966, -2.41, -0.3884], [-9.346, -0.8129, 6.7223], [-5.5276, -0.8709, 4.9854], [-2.7688, -2.4336, 1.8385], [-2.7696, -0.8228, 4.4158], [-11.0745, -2.4336, 1.279], [-5.5583, -0.7976, -1.281], [-2.762, -2.4545, 8.1179], [-2.7845, 8.9554, 4.4114], [-10.9395, 0.811, -5.0427], [-5.5273, 2.498, 4.9863], [-2.7141, 0.812, 1.8544], [-2.7689, 2.4484, 4.4152], [-11.0974, 0.8118, 1.3041], [-5.5579, 2.4253, -1.2809], [-2.8012, 0.8118, 8.1021], [-2.784, -7.3294, 4.4106], [-11.0906, -5.6803, 1.2956], [-5.5445, 5.7295, 4.9762], [-2.7687, 4.0612, 1.8379], [-2.7724, 5.7033, 4.4182], [-11.075, 4.0634, 1.2791], [-5.5445, -4.1059, 4.9762], [-2.7619, 4.083, 8.1173], [-2.7726, -4.0763, 4.4184], [-5.5395, -5.6924, 1.2727], [0.0023, 5.67, 4.9839], [-8.3203, -5.6962, 1.8497], [-8.3136, -4.1306, 4.4223], [-5.5393, -2.4313, 1.2929], [-0.0066, -2.4521, 13.8351], [-8.3078, -2.3895, 1.8699], [-8.3119, -0.7917, 4.508], [-5.6179, 0.812, 7.5503], [-0.0089, 2.355, 4.9721], [-11.0873, -10.6036, -1.2853], [-8.3274, 2.3937, -1.8894], [-5.5176, 0.8145, 1.3113], [-0.0041, -7.2917, 4.9843], [-8.3068, 0.8136, 1.8847], [-8.3122, 2.4172, 4.5089], [-5.5391, 4.0573, 1.2937], [0.0023, -4.0425, 4.9844], [-8.3083, 4.0165, 1.8703], [-8.3137, -4.006, -1.847], [-5.5393, -2.442, 7.542], [-0.0086, -0.7295, 4.9721], [-8.3194, 7.321, 1.8498], [-8.327, -0.7653, -1.889]]}}}, {"form": 2, "energy, eV": {"r²SCAN": 2.42, "PBEsol": 2.47, "RPBE": 2.25}, "in r²SCAN": {"parts": ["Ir vacancy", "Ir vacancy", {"part": "Ir interstitial", "neighbours": {"Si": "1 at 2.24, 3 at 2.29", "Ir": "2 at 2.76, 1 at 2.79"}}], "the parts' distances from each other": [3.25, 2.06, 2.06]}}], "hops, with energies likewise": [{"hop": 1, "from form": 1, "to form": 2, "moves": ["Ir goes 2.06 Å, from Ir's site to off the sites"], "saddle, eV": {"r²SCAN": 2.82, "PBEsol": 2.9, "RPBE": 2.63}, "r²SCAN Vineyard prefactor from form 1, THz": 0.0057}, {"hop": 2, "from form": 1, "to form": 1, "moves": ["Ir goes 2.63 Å, from Ir's site to Ir's site"], "saddle, eV": {"r²SCAN": 2.91, "PBEsol": 2.71, "RPBE": 2.58}, "r²SCAN Vineyard prefactor from form 1, THz": 3.4}, {"hop": 3, "from form": 1, "to form": 1, "moves": ["Ir goes 2.92 Å along about ⟨01-1⟩, from Ir's site to Ir's site"], "saddle, eV": {"r²SCAN": 2.99, "PBEsol": 2.91, "RPBE": 2.74}, "r²SCAN Vineyard prefactor from form 1, THz": 0.024}], "directions": {"along a": {"the hops in one period of r²SCAN's route, each in some orientation and sense": [2, 2], "limiting hop": {"r²SCAN": 2, "PBEsol": 2, "RPBE": 2}, "migration barrier, eV": {"r²SCAN": 2.91, "PBEsol": 2.71, "RPBE": 2.58, "spread": "0.33 eV, or 12% of their mean size"}, "r²SCAN migration volume": 2.0, "rates": {"r²SCAN unstable mode, i THz": 1.8, "r²SCAN Vineyard prefactor from form 1, in the fixed cell, THz": 3.4, "modes too soft to be harmonic, which count as 0.7 THz, with a slightly unstable one negative": [0.7], "prefactor with thermal expansion, as used, THz": 8.1, "log10 of the passages over one such saddle each way, per second, over the number of defects in the lowest form": {"100 °C": {"r²SCAN": -26.4, "PBEsol": -23.7, "RPBE": -22.0, "spread": 4.4}, "300 °C": {"r²SCAN": -12.7, "PBEsol": -10.9, "RPBE": -9.8, "spread": 2.9}, "400 °C": {"r²SCAN": -8.9, "PBEsol": -7.4, "RPBE": -6.4, "spread": 2.5}}}, "log10 of the defect's own diffusion coefficient at 300 °C, in cm²/s": {"r²SCAN": -27.8, "PBEsol": -26.1, "RPBE": -24.9}, "limiting saddle, in r²SCAN": {"moving atoms": [{"element": "Ir", "off the straight line": 0.45, "neighbours": {"Si": "1 at 2.29, 2 at 2.34, 2 at 2.64"}, "Bader charge": -1.72, "Bader volume": 24.3}], "structure": {"elements, in order": "Si48Ir47", "positions": [[-4.5144, -2.4158, 3.5532], [-0.8034, -0.6394, 2.6177], [-1.8358, -2.4971, 5.8635], [-3.7812, -0.7587, 0.3628], [-4.563, 7.36, 3.5212], [-1.0125, -0.8174, 8.9652], [-1.7863, 7.3736, 5.8778], [-3.7503, -0.8046, 6.6112], [-4.4833, 0.8131, 3.4946], [-0.803, 2.2655, 2.6174], [-1.7006, 0.813, 5.8199], [-3.7811, 2.3852, 0.3627], [-4.5591, -8.9472, 3.4639], [-1.0124, 2.4436, 8.9651], [-1.6796, 0.8132, -0.3811], [-3.7502, 2.4306, 6.6112], [-4.5143, 4.0421, 3.5535], [-1.0759, -4.0701, 9.0168], [-1.8359, 4.1233, 5.8633], [-3.7876, -4.1133, 6.7214], [-4.563, -5.7337, 3.5212], [-1.076, -4.064, 2.7469], [-1.7863, -5.7472, 5.8777], [-3.7874, 5.7396, 6.7216], [-10.078, 4.1655, -2.7973], [-6.4827, -4.0522, 2.7071], [-7.2636, 4.0982, -0.3859], [-9.3193, -4.0551, 0.3498], [-10.0639, -2.4654, 3.4997], [-6.563, -0.7764, 2.7607], [-7.2847, -2.4421, 5.8728], [-9.3316, -0.8706, 0.429], [-9.9951, 0.8132, -2.0176], [-6.615, -7.3261, 2.6972], [-7.3679, 0.8132, -0.4815], [-9.3829, -7.232, 0.4365], [-10.1023, 0.8132, 3.5502], [-6.5631, 2.4027, 2.7608], [-7.3354, 0.8131, 5.8974], [-9.3317, 2.497, 0.429], [-10.0639, 4.0917, 3.4997], [-6.4827, 5.6784, 2.7072], [-7.2847, -5.692, -0.3969], [-9.3193, 5.6814, 0.3498], [-10.078, -2.5391, -2.7973], [-6.6149, 8.9522, 2.6973], [-7.2636, -2.4718, -0.3859], [-9.3828, -0.9022, 6.7059], [-5.5383, -0.7622, 4.9755], [-2.7581, -2.3396, 1.8411], [-2.727, -0.7912, 4.3869], [-11.0928, -2.5018, 1.2981], [-5.5718, -0.7594, -1.3112], [-2.7845, -2.409, 8.1025], [-2.7857, 9.0097, 4.3922], [-9.7808, 0.813, -4.2985], [-5.5381, 2.3883, 4.9755], [-2.6245, 0.8133, 1.8538], [-2.7267, 2.4171, 4.3869], [-11.0791, 0.8129, 1.2429], [-5.5717, 2.3856, -1.3113], [-2.7806, 0.8129, 8.0684], [-2.7856, -7.3833, 4.3921], [-11.088, -5.6335, 1.2696], [-5.5273, 5.7065, 4.9875], [-2.7582, 3.9663, 1.8412], [-2.7983, 5.7715, 4.4197], [-11.0929, 4.128, 1.298], [-5.5273, -4.08, 4.9874], [-2.7845, 4.035, 8.1024], [-2.7983, -4.1449, 4.4196], [-5.5245, -5.7494, 1.264], [-0.0274, 5.7269, 4.9776], [-8.2834, -5.6111, 1.8487], [-8.2924, -4.0536, 4.4069], [-5.5249, -2.336, 1.2912], [-0.0046, -2.5003, 13.8089], [-8.291, -2.4691, 1.8468], [-8.3259, -0.8174, 4.4599], [-5.6424, 0.8131, 7.545], [-0.0112, 2.6904, 5.0273], [-11.0991, -10.6192, -1.2874], [-8.3447, 2.5913, -1.8781], [-5.5332, 0.8133, 1.2626], [-0.0156, -7.2751, 4.9822], [-8.3395, 0.8133, 1.8188], [-8.3258, 2.4435, 4.4601], [-5.525, 3.9622, 1.2912], [-0.0274, -4.1005, 4.9775], [-8.2911, 4.0954, 1.8468], [-8.2924, -4.0802, -1.8627], [-5.5245, -2.3849, 7.5338], [-0.0114, -1.0641, 5.0274], [-8.2834, 7.2374, 1.8487], [-8.3448, -0.9649, -1.878]]}}}, "along b": {"the hops in one period of r²SCAN's route, each in some orientation and sense": [1, 1], "limiting hop": {"r²SCAN": 1, "PBEsol": 1, "RPBE": 1}, "migration barrier, eV": {"r²SCAN": 2.82, "PBEsol": 2.9, "RPBE": 2.63, "spread": "0.27 eV, or 10% of their mean size"}, "r²SCAN migration volume": 7.5, "rates": {"r²SCAN unstable mode, i THz": 1.2, "r²SCAN Vineyard prefactor from form 1, in the fixed cell, THz": 0.0057, "doubt": "This prefactor is under a hundredth of our hops' median, as the saddle stiffens the fixed cell's vibrations. We haven't tested whether the harmonic approximation holds there, so these rates may be far off.", "prefactor with thermal expansion, as used, THz": 0.15, "log10 of the passages over one such saddle each way, per second, over the number of defects in the lowest form": {"100 °C": {"r²SCAN": -26.9, "PBEsol": -28.1, "RPBE": -24.4, "spread": 3.7}, "300 °C": {"r²SCAN": -13.6, "PBEsol": -14.4, "RPBE": -12.0, "spread": 2.4}, "400 °C": {"r²SCAN": -10.0, "PBEsol": -10.6, "RPBE": -8.5, "spread": 2.1}}}, "log10 of the defect's own diffusion coefficient at 300 °C, in cm²/s": {"r²SCAN": -28.9, "PBEsol": -29.4, "RPBE": -27.2}, "limiting saddle, in r²SCAN": {"moving atoms": [{"element": "Ir", "off the straight line": 0.17, "neighbours": {"Si": "1 at 2.20, 1 at 2.32, 1 at 2.34, 1 at 2.45", "Ir": "1 at 2.85"}, "Bader charge": -1.5, "Bader volume": 22.2}], "structure": {"elements, in order": "Si48Ir47", "positions": [[-4.5744, -2.4317, 3.5501], [-1.061, -0.9564, 2.8489], [-1.7577, -2.4398, 5.9261], [-3.7894, -0.8621, 0.3526], [-4.5579, 7.3851, 3.4368], [-0.9861, -0.8255, 8.9988], [-1.7411, 7.2911, 5.8598], [-3.8034, -0.8165, 6.6879], [-4.4948, 0.7757, 3.5081], [-0.9745, 2.3712, 2.5907], [-1.7871, 0.8074, 5.8531], [-3.7212, 2.4175, 0.4548], [-4.5281, -8.9511, 3.5635], [-1.0605, 2.4662, 8.9444], [-1.8109, 0.7687, -0.4641], [-3.716, 2.4803, 6.6884], [-4.5354, 4.0746, 3.5859], [-0.9895, -4.0586, 9.0501], [-1.7394, 4.0579, 5.8487], [-3.8077, -4.0628, 6.6938], [-4.4878, -5.6286, 3.5674], [-0.9957, -4.0754, 2.7857], [-1.7756, -5.6402, 5.8832], [-3.7446, 5.7477, 6.6124], [-10.0037, 4.0377, -2.8141], [-6.6254, -4.03, 2.7431], [-7.275, 4.0156, -0.3837], [-9.2647, -4.0317, 0.4283], [-10.0475, -2.4912, 3.5672], [-6.5764, -0.7994, 2.7896], [-7.3411, -2.4408, 5.8125], [-9.3326, -0.7777, 0.4087], [-10.0222, 0.7298, -2.8469], [-6.3382, -7.2116, 2.8336], [-7.2951, 0.8289, -0.401], [-9.9396, -7.5591, 0.5999], [-10.1419, 0.848, 3.5657], [-6.555, 2.397, 2.7746], [-7.2752, 0.9009, 5.8964], [-9.3518, 2.4275, 0.3413], [-10.0392, 4.1183, 3.5326], [-6.5046, 5.6992, 2.6923], [-7.0479, -5.5911, -0.5637], [-9.2875, 5.6416, 0.3935], [-10.0461, -2.4127, -2.7415], [-6.6069, 8.9942, 2.68], [-7.3012, -2.3816, -0.3665], [-9.3712, -0.8889, 6.6928], [-5.5633, -0.7712, 5.0048], [-2.7752, -2.4504, 1.8545], [-2.8016, -0.8726, 4.4516], [-11.0661, -2.4692, 1.3074], [-5.5628, -0.8306, -1.2943], [-2.7641, -2.4516, 8.1191], [-2.7895, 8.8804, 4.3841], [-11.1369, 0.4294, -5.0156], [-5.4713, 2.3298, 4.9889], [-2.783, 0.6905, 1.8341], [-2.7248, 2.4484, 4.395], [-11.1197, 0.8299, 1.2782], [-5.5268, 2.4563, -1.223], [-2.8196, 0.799, 8.113], [-2.7727, -7.2758, 4.4224], [-10.9256, -5.5299, 1.248], [-5.5164, 5.8601, 4.9558], [-2.7095, 4.0988, 1.8519], [-2.763, 5.6883, 4.406], [-11.0641, 4.0994, 1.2718], [-5.5609, -4.0568, 5.0169], [-2.7385, 4.1759, 8.125], [-2.7813, -4.0088, 4.4459], [-5.4716, -5.4721, 1.2887], [0.015, 5.6093, 4.9871], [-7.8758, -7.0008, 1.1078], [-8.3117, -4.2082, 4.4023], [-5.5419, -2.425, 1.3059], [-0.0015, -2.5053, 13.8259], [-8.3064, -2.3808, 1.906], [-8.3377, -0.666, 4.5371], [-5.6324, 0.9021, 7.5942], [0.0282, 2.3731, 4.8763], [-11.1029, -10.6418, -1.3226], [-8.304, 2.4067, -2.0023], [-5.5544, 0.7616, 1.2976], [-0.0421, -7.2038, 4.9153], [-8.3448, 0.8378, 1.8608], [-8.2846, 2.5183, 4.4891], [-5.5144, 3.9871, 1.3329], [0.0177, -4.0157, 4.9879], [-8.2915, 4.0067, 1.842], [-8.2862, -4.006, -1.8244], [-5.5564, -2.3891, 7.5148], [-0.0193, -0.816, 5.0303], [-8.3087, 7.3066, 1.83], [-8.3265, -0.7566, -1.9024]]}}}, "along c": {"the hops in one period of r²SCAN's route, each in some orientation and sense": [3, 2, 3, 2], "limiting hop": {"r²SCAN": 3, "PBEsol": 3, "RPBE": 3}, "migration barrier, eV": {"r²SCAN": 2.99, "PBEsol": 2.91, "RPBE": 2.74, "spread": "0.25 eV, or 9% of their mean size"}, "r²SCAN migration volume": 5.0, "rates": {"r²SCAN unstable mode, i THz": 2.0, "r²SCAN Vineyard prefactor from form 1, in the fixed cell, THz": 0.024, "doubt": "This prefactor is under a hundredth of our hops' median, as the saddle stiffens the fixed cell's vibrations. We haven't tested whether the harmonic approximation holds there, so these rates may be far off.", "prefactor with thermal expansion, as used, THz": 0.21, "log10 of the passages over one such saddle each way, per second, over the number of defects in the lowest form": {"100 °C": {"r²SCAN": -29.1, "PBEsol": -27.9, "RPBE": -25.7, "spread": 3.4}, "300 °C": {"r²SCAN": -15.0, "PBEsol": -14.2, "RPBE": -12.8, "spread": 2.2}, "400 °C": {"r²SCAN": -11.1, "PBEsol": -10.4, "RPBE": -9.2, "spread": 1.9}}}, "log10 of the defect's own diffusion coefficient at 300 °C, in cm²/s": {"r²SCAN": -30.0, "PBEsol": -29.2, "RPBE": -27.8}, "limiting saddle, in r²SCAN": {"moving atoms": [{"element": "Ir", "off the straight line": 0.41, "neighbours": {"Si": "1 at 2.29, 1 at 2.31, 1 at 2.50, 1 at 2.68", "Ir": "1 at 2.74"}, "Bader charge": -1.1, "Bader volume": 22.0}], "structure": {"elements, in order": "Si48Ir47", "positions": [[-4.5244, -2.4986, 3.5015], [-1.0211, -0.8434, 2.8072], [-1.8362, -2.5045, 5.9044], [-3.839, -0.7702, 0.3482], [-4.5489, 7.2941, 3.6206], [-1.0284, -0.8259, 8.9374], [-1.7964, 7.3677, 5.8542], [-3.7889, -0.8455, 6.723], [-4.5463, 0.7905, 3.582], [-0.9668, 2.4313, 2.7364], [-1.7749, 0.8173, 5.8365], [-3.7715, 2.3945, 0.3877], [-4.5291, -8.8319, 3.4696], [-1.0005, 2.4669, 9.0318], [-1.7093, 0.7976, -0.354], [-3.7517, 2.463, 6.6281], [-4.4913, 4.0508, 3.4996], [-1.056, -4.0948, 9.0534], [-1.7886, 4.0891, 5.8945], [-3.7291, -4.1542, 6.6386], [-4.5438, -5.7303, 3.4688], [-0.9968, -4.0253, 2.7363], [-1.7314, -5.7228, 5.854], [-3.7856, 5.6952, 6.7081], [-10.1164, 4.1374, -2.7685], [-6.525, -4.0905, 2.6932], [-7.2728, 4.1427, -0.2973], [-9.3063, -4.0536, 0.3442], [-10.0786, -2.4588, 3.5007], [-6.5531, -0.813, 2.7278], [-7.2816, -2.4923, 5.8923], [-9.5247, -0.8581, 0.5174], [-10.238, 0.7692, -2.4869], [-6.7346, -7.3533, 2.715], [-7.3699, 0.9002, -0.5478], [-9.3497, -7.3328, 0.4759], [-10.0737, 0.7904, 3.5045], [-6.5712, 2.4412, 2.7538], [-7.114, 0.7913, 5.7223], [-9.3348, 2.5096, 0.4214], [-10.1064, 4.0803, 3.5689], [-6.5403, 5.6382, 2.8075], [-7.3399, -5.7077, -0.3915], [-9.3618, 5.7166, 0.4192], [-9.9763, -2.4087, -2.7094], [-6.2872, 8.8155, 2.4816], [-7.1996, -2.4208, -0.5026], [-9.3055, -0.8398, 6.7145], [-5.5344, -0.9593, 5.0182], [-2.7847, -2.3657, 1.8272], [-2.7937, -0.8547, 4.4469], [-11.1049, -2.5692, 1.3034], [-5.7102, -0.6359, -1.3878], [-2.7863, -2.5091, 8.1487], [-2.8346, 9.0308, 4.3995], [-10.9046, 0.7398, -4.9344], [-5.5357, 2.514, 4.9592], [-2.7153, 0.7853, 1.8693], [-2.7663, 2.456, 4.4067], [-11.1096, 0.9038, 1.2596], [-5.5525, 2.5042, -1.2809], [-2.7788, 0.847, 8.0897], [-2.7566, -7.3558, 4.4246], [-11.0777, -5.6609, 1.28], [-5.5426, 5.5767, 5.0206], [-2.7445, 3.9931, 1.8367], [-2.7918, 5.6924, 4.4489], [-11.0827, 4.0934, 1.3075], [-5.5386, -4.1441, 4.9482], [-2.758, 4.0538, 8.1199], [-2.774, -4.1221, 4.3953], [-5.5425, -5.7736, 1.2688], [-0.0328, 5.7411, 5.006], [-8.321, -5.6499, 1.838], [-8.332, -4.0863, 4.4221], [-5.5416, -2.4029, 1.2453], [-0.0011, -2.3779, 13.837], [-8.2971, -2.4392, 1.7837], [-8.3023, -0.8595, 4.4715], [-5.5634, 0.9576, 7.4944], [-0.0228, 2.5792, 5.0037], [-11.0879, -10.597, -1.3164], [-8.3543, 2.7514, -1.8262], [-5.5588, 0.833, 1.2935], [0.0136, -7.3688, 5.0084], [-8.3384, 0.7772, 1.7164], [-8.3233, 2.3743, 4.4755], [-5.5125, 4.0377, 1.3028], [-0.0102, -4.0165, 4.9819], [-8.3065, 4.1243, 1.9154], [-8.3085, -4.023, -1.8491], [-5.4967, -2.7027, 7.5201], [-0.0312, -1.0096, 5.0793], [-8.2779, 7.3068, 1.879], [-8.0456, 0.3369, -3.0747]]}}}}, "for reference, copper's vacancy, calculated alike": {"migration barrier, eV": {"r²SCAN": 0.81, "PBEsol": 0.82, "RPBE": 0.69}}, "doubts": ["Some of these results are doubtful; see the notes after them."], "notes_on_the_results": {"doubts": ["The potential's search left paths untried or unsettled that might be lower.", "The crystal distorts easily: one vacancy or antisite can shift half of the bulk cell's atoms by about 0.05 Å or more, so its defects' energies and entropies may depend on the cell more than most crystals' do."]}, "run_times": ["r²SCAN relaxation of the crystal, and its stresses in each functional, in our DFT code (8 atoms): 102 s on 16 vCPUs (AMD EPYC).", "r²SCAN relaxation in our DFT code, 4 runs (95 to 96 atoms): 24 to 266 s each on 16 vCPUs (AMD EPYC, Intel Xeon).", "r²SCAN single point, with a search for lower electronic states, in our DFT code (96 atoms): 620 s on 16 vCPUs (AMD EPYC).", "PBEsol single point, with a search for lower electronic states, in our DFT code, 6 runs (95 to 96 atoms): 13 to 22 s each on one H200.", "RPBE single point, with a search for lower electronic states, in our DFT code, 5 runs (95 to 96 atoms): 13 to 18 s each on one H200.", "r²SCAN vibrations in our DFT code, 6 runs (95 to 96 atoms): 27 to 1,267 s each on one H200.", "search for forms and paths on a learned potential (95 atoms): 5,310 s on 16 vCPUs (AMD EPYC).", "r²SCAN single points on proposed structures in our DFT code, 7 runs (95 atoms): 63 to 474 s each on 16 vCPUs (AMD EPYC).", "r²SCAN relaxation in our DFT code (95 atoms): 11 s on one H200.", "r²SCAN climbing-image elastic band in our DFT code, 4 runs (95 atoms): 41 to 59 s each on one H200.", "r²SCAN single point, with a search for lower electronic states, in our DFT code, 5 runs (95 atoms): 32 to 57 s each on one H200.", "RPBE single point, with a search for lower electronic states, in our DFT code (95 atoms): 20 s on one H100."]}